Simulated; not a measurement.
{"material": "P-6m2 WN(10-10) on Fm-3m PbS(100)", "family": "metals on semiconductors and insulators", "design": {"substrate": "PbS", "film": "WN", "fit": 1}, "method": "One abrupt interface between two stoichiometric slabs in vacuum, at 0 K, with the film strained to the substrate. Indices are on the axes of each space group's standard setting. Each crystal was relaxed beforehand in r²SCAN+rVV10 in VASP. The learned potential PET-MAD ranked its faces and endings, and with D3 chose the arrangement, and but for magnetic metals and some other magnets set the film's thinning and inner displacements and each slab's far face, which DFT holds as they are. r²SCAN+rVV10 in our DFT code (PAW, 480 eV, dipole correction) relaxed up to 6 Å on each side of the interface, and the same atoms of each slab alone, for up to three pairs of endings. The values are those of the pair with the highest work of separation less the cost of its two cuts, which is the potential's less what the bare slabs gain in DFT. Band edges are those of the unstrained bulk crystals in HSE06, plus any spin–orbit shift, lined up by the atoms' potentials in each slab's middle, and followed to the interface along any field there. The spin–orbit shifts of PbS are HSE06's own, on that build. They're how far the whole zone's edges move, against the mean potential, when the coupling is turned on.", "check_against_measurements": {"summary": "The barriers were compared with published measurements on 249 pairs, whatever face was measured and with a pair's two barriers related by its measured gap, and were 0.45 eV off for electrons and 0.53 for holes (root mean square), with the largest misses on wide gaps. Their differences between two substrates under one metal beat predicting none, though for electrons only narrowly without the gaps of over 5 eV, but those between two metals on one substrate didn't: they were 0.44 eV off against 0.38, though 70% of those measured at 0.2 eV or more had the right sign. The works were compared with those of 62 pairs, mostly from liquid drops on ceramics or glass and then raised by 28% (the median by which the solid metals' calculated surface energies exceed their liquids' measured surface tensions), and were 0.76 J/m² too high on average, most of all on nitrides, SiC and diamond, and their differences were worse than predicting none (1.04 against 0.54 J/m²). The dipole is unchecked. Where two metals' barriers were calculated to differ by 0.65 eV or more, the measured difference was typically a third of that, so a ranking of metals is the calculation's, and may not hold in real contacts. The 25 electron barriers that were calculated at 0.6 eV or less, with 1.5 eV or more for holes, were 0.5 eV too low on average. About a fifth of the library was added after this comparison: most of its magnets, ordered alloys and semimetals, every crystal of over 24 atoms, and those with Pr, Nd or a noble gas. Eleven electron barriers with those metals, seven of them Cr's, were then 0.77 eV off, or 0.43 without Cr on BN, which was 2.2 eV too low. Three more were stopped unfinished.", "properties": {"electron barrier": {"bar": "missed, with an error in a change of substrate of 0.63 eV, against a bar of 0.40 and 1.31 for predicting no change", "least_change_taken_as_resolved": "0.65 eV"}, "hole barrier": {"bar": "missed, with an error in a change of substrate of 0.80 eV, against a bar of 0.40 and 1.71 for predicting no change", "least_change_taken_as_resolved": "0.8 eV"}}, "failed": {"a barrier's change between two metals on one substrate": "an error of 0.44 eV, against a bar of 0.40 and 0.38 for predicting no change", "work of separation": "an error in a change of 1.04 J/m², against a bar of 0.45 and 0.54 for predicting no change"}}, "known_limit": "Against measurements of liquid metals on crystals with a gap, this method's works of separation did worse than predicting no change. They are those of ideal, clean faces, and can be many times the measured ones, above all on diamond, SiC and nitrides. Our DFT code often warns that a k-mesh, which is shifted off Γ, lacks the crystal's symmetry. For 107 bulk crystals with that warning, the HSE06 gaps were within 0.1 eV of VASP's. Its effect on the slabs is untested.", "warnings": ["Nothing tests how far the two crystals would react in time, or whether this interface could be grown. Other faces, endings or oxygen contents can give very different values."], "caution": "Some of these results are doubtful; see the notes after them.", "substrate": {"formula": "PbS", "space_group": "Fm-3m", "lattice_lengths_A": [5.944, 5.944, 5.944], "face": "(100)", "cells_in_the_ending": 1, "outer_planes_before_relaxing": "PbS, PbS at 3.0 Å", "on_the_relaxed_bare_face": "each element's outermost atom lies at a depth of 0.0 Å for Pb and 0.0 Å for S", "hse06_gap_eV": 0.3, "r2scan_rvv10_gap_without_spin_orbit_coupling_eV": 0.59, "spin_orbit_coupling_included": true, "bare_ionisation_energy_eV": 4.4, "bare_electron_affinity_eV": 4.1}, "film": {"formula": "WN", "space_group": "P-6m2", "lattice_lengths_A": [2.845, 2.845, 2.888], "face": "(10-10)", "cells_in_the_ending": 1, "outer_planes_before_relaxing": "N, W at 0.8 Å, N at 2.5 Å", "on_the_relaxed_bare_face": "each element's outermost atom lies at a depth of 0.0 Å for N and 0.7 Å for W", "note": "The lattice lengths are the unstrained crystal's, and the bare levels the strained film's.", "bare_work_function_eV": 5.11}, "fit": "2 cells of WN(10-10) on 1 of PbS(100), with [1-213] along [011], in 17.7 Å² and 36 atoms; the film is strained by +4.5% and +2.9% in the plane and −2.4% along its normal", "values": {"electron_barrier_eV": null, "hole_barrier_eV": null, "work_of_separation_J_per_m2": 0.85, "shortest_distance_across_A": 3.14, "interface_dipole_eV": null}, "standard_errors": {"electron_barrier_eV": null, "hole_barrier_eV": null, "interface_dipole_eV": null}, "definitions": {"electron_barrier_eV": "The substrate's conduction edge less the Fermi level.", "hole_barrier_eV": "The Fermi level less the substrate's valence edge.", "work_of_separation_J_per_m2": "The energy to part the interface into two relaxed slabs, with the film still strained.", "shortest_distance_across_A": "The shortest distance between an atom of the substrate and one of the film.", "interface_dipole_eV": "How far joining raises the film's levels against the substrate's, from where a common vacuum level puts them.", "standard_errors": "Rough allowances for tied endings, a field in a slab, charge in r²SCAN's bands or a semimetal's gap on the k-mesh. They aren't statistical, and leave out the method's own error."}, "search": ["the learned potential PET-MAD, with D3's dispersion, relaxed 32 placings, and has a work of separation of 0.74 J/m² for this one", "PbS ends, before relaxing and in one cell of its face, in PbS, PbS at 3.0 Å", "WN ends, before relaxing and in one cell of its face, in N, W at 0.8 Å, N at 2.5 Å"], "other_endings": [], "bonding": "shortest distance across 3.14 Å (W–S, the film's atom first); contacts within 1.17 times their covalent radii and 0.7 Å of both atoms' shortest: W–Pb 5.7 per nm² at 3.17 Å", "structure": {"cell_A": [[4.203, 0.0, 0.0], [0.0, 4.203, 0.0], [0.0, 0.0, 48.0]], "symbols": "Pb S Pb S Pb S Pb S Pb S Pb S Pb S Pb S W N W N W N W N W N W N W N W N W N W N", "substrate_atoms": 16, "positions_from_the_learned_potential_A": [[2.11, 2.1, 7.28], [0.01, 0.01, 7.32], [0.0, 4.2, 10.1], [2.11, 2.1, 10.06], [2.1, 2.1, 13.21], [0.0, 0.0, 13.21], [0.0, 0.0, 16.18], [2.1, 2.1, 16.18], [2.1, 2.1, 19.15], [0.0, 0.0, 19.15], [0.0, 0.0, 22.12], [2.1, 2.1, 22.12], [2.09, 2.1, 25.2], [4.19, 0.01, 25.19], [0.01, 4.11, 28.08], [2.08, 2.17, 27.95], [2.06, 2.21, 40.72], [2.07, 0.11, 40.1], [1.02, 1.16, 38.48], [1.01, 3.26, 37.63], [2.06, 2.21, 36.03], [2.06, 0.11, 35.24], [1.01, 1.16, 33.62], [1.02, 3.25, 32.88], [2.07, 2.2, 31.22], [2.07, 0.1, 30.6], [4.17, 0.11, 40.72], [4.17, 2.21, 40.1], [3.12, 3.26, 38.48], [3.11, 1.16, 37.63], [4.16, 0.11, 36.03], [4.16, 2.21, 35.24], [3.11, 3.26, 33.62], [3.11, 1.17, 32.88], [4.17, 0.1, 31.26], [4.17, 2.21, 30.6]], "relaxed_positions_A": [[2.11, 2.1, 7.28], [0.01, 0.01, 7.32], [0.0, 4.2, 10.1], [2.11, 2.1, 10.06], [2.1, 2.1, 13.21], [0.0, 0.0, 13.21], [0.0, 0.0, 16.18], [2.1, 2.1, 16.18], [2.1, 2.1, 19.15], [0.0, 0.0, 19.15], [0.0, 0.0, 22.12], [2.1, 2.1, 22.12], [2.08, 2.11, 25.17], [4.18, 0.03, 25.21], [-0.04, 4.15, 28.05], [2.09, 2.15, 27.99], [2.09, 2.19, 40.67], [2.09, 0.09, 40.04], [1.04, 1.14, 38.42], [1.03, 3.24, 37.57], [2.08, 2.19, 35.98], [2.08, 0.09, 35.19], [0.99, 1.1, 33.55], [1.1, 3.18, 32.83], [2.08, 2.19, 31.13], [2.08, 0.08, 30.54], [4.19, 0.09, 40.67], [4.19, 2.19, 40.04], [3.14, 3.24, 38.42], [3.14, 1.14, 37.57], [4.18, 0.09, 35.98], [4.18, 2.19, 35.19], [3.17, 3.28, 33.55], [3.06, 1.21, 32.82], [4.18, 0.09, 31.22], [4.18, 2.2, 30.54]], "largest_force_eV_per_A": 0.067}, "notes_on_the_results": {"warnings": ["Spin–orbit coupling may close or invert PbS's gap, so its edges may be out by a few tenths of an eV.", "The comparison with measurements had no search of the whole zone, and took every spin–orbit shift from r²SCAN, so it doesn't test how the edges of PbS are found here."], "why_null": "Values of electron_barrier_eV, hole_barrier_eV and interface_dipole_eV that aren't known to be sound are left out."}, "run_times": ["structure search with the learned potential PET-MAD and D3 (36 atoms): 83 s on 16 vCPUs (AMD EPYC).", "r²SCAN+rVV10 potentials and edges of a bulk crystal in our DFT code (2 atoms): 5 s on 16 vCPUs (AMD EPYC).", "HSE06 band edges of a bulk crystal in our DFT code (2 atoms): 8 s on 16 vCPUs (AMD EPYC).", "r²SCAN+rVV10 relaxation of a slab in our DFT code, 3 runs (16 to 36 atoms): 15 to 65 s each on 16 vCPUs (AMD EPYC, Intel Xeon).", "r²SCAN+rVV10 single point of a slab in our DFT code, 3 runs (16 to 36 atoms): 12 to 64 s each on 16 vCPUs (AMD EPYC).", "HSE06 band edges of PbS, at listed points and over the zone, in our DFT code (2 atoms): 9 s on 16 vCPUs (AMD EPYC).", "HSE06 band edges of PbS over the zone, without and with spin–orbit coupling, each started from r²SCAN, in our DFT code (2 atoms): 54 s on 16 vCPUs (Intel Xeon)."]}